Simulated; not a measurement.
{"material": "P-1 HfZrO₄(001) [baddeleyite (001)] on Pnma TlAgTe(100)", "family": "junctions of semiconductors and insulators", "design": {"substrate": "TlAgTe", "film": "HfZrO4", "fit": 1}, "method": "One abrupt interface between two stoichiometric slabs in vacuum, at 0 K, with the film strained to the substrate. Indices are on the axes of each space group's standard setting. Each crystal was relaxed beforehand in r²SCAN+rVV10 in VASP. The learned potential PET-MAD ranked its faces and endings, and with D3 chose the arrangement, and but for magnetic metals and some other magnets set the film's thinning and inner displacements and each slab's far face, which DFT holds as they are. r²SCAN+rVV10 in our DFT code (PAW, 480 eV, dipole correction) relaxed up to 6 Å on each side of the interface, and the same atoms of each slab alone, for up to three pairs of endings. The values are those of the pair with the highest work of separation less the cost of its two cuts, which is the potential's less what the bare slabs gain in DFT. Band edges are those of the unstrained bulk crystals in HSE06, plus any spin–orbit shift from r²SCAN in VASP, lined up by the atoms' potentials in each slab's middle, and followed to the interface along any field there.", "check_against_measurements": {"summary": "The valence offsets were compared with published measurements on 103 pairs, whatever face was measured, and the conduction offsets on 40, many of them derived from measured gaps. They were 0.91 and 0.93 eV off (root mean square). Half of the valence offsets were within 0.38 eV, but 19 missed by over 1 eV, and the worst by 3.9 eV. Sorted afterwards, those with a face that is said to be made neutral by a partly filled plane, or with a warning of a field, did no better than predicting no change, and those with a gap of over 6 eV were about 1.2 eV off. The work and the dipole are unchecked. About a fifth of the library was added after this comparison: most of its magnets, ordered alloys and semimetals, every crystal of over 24 atoms, and those with Pr, Nd or a noble gas.", "properties": {"valence offset": {"bar": "missed, with a mean error in a change of 0.92 eV, against a bar of 0.35 and 1.76 for predicting no change", "least_change_taken_as_resolved": "0.95 eV"}, "conduction offset": {"bar": "missed, with a mean error in a change of 0.70 eV, against a bar of 0.35 and 1.42 for predicting no change", "least_change_taken_as_resolved": "0.95 eV"}}}, "warnings": ["Spin–orbit coupling may close or invert TlAgTe's gap, which these edges don't allow for, so they may be out by a few tenths of an eV.", "HfZrO₄ is a small ordered cell, which stands for a crystal whose mixed atoms are usually disordered. Its gap and band edges may differ from a random one's by a few tenths of an eV.", "Nothing tests how far the two crystals would react in time, or whether this interface could be grown. Other faces, endings or oxygen contents can give very different values."], "caution": "Some of these results are doubtful; see the notes after them.", "substrate": {"formula": "TlAgTe", "space_group": "Pnma", "lattice_lengths_A": [8.725, 4.876, 7.83], "face": "(100)", "cells_in_the_ending": 1, "outer_planes_before_relaxing": "Tl, AgTe at 1.4 Å, AgTe at 2.7 Å (the cut goes through a plane of Tl₂, and leaves it partly filled, with Tl)", "on_the_relaxed_bare_face": "each element's outermost atom lies at a depth of 0.0 Å for Tl, 0.9 Å for Te and 1.4 Å for Ag", "hse06_gap_eV": 0.88, "r2scan_rvv10_gap_without_spin_orbit_coupling_eV": 0.83, "spin_orbit_coupling_included": true, "bare_ionisation_energy_eV": 4.51, "bare_electron_affinity_eV": 3.63}, "film": {"formula": "HfZrO4", "space_group": "P-1", "lattice_lengths_A": [5.118, 5.194, 5.295], "face": "(001)", "cells_in_the_ending": 1, "outer_planes_before_relaxing": "O, ZrO at 0.8 Å, HfO at 1.6 Å, O₂ at 2.5 Å (the cut goes through a plane of O₂, and leaves it partly filled, with O)", "on_the_relaxed_bare_face": "each element's outermost atom lies at a depth of 0.0 Å for O, 0.9 Å for Zr and 1.2 Å for Hf", "note": "The lattice lengths are the unstrained crystal's, and the bare levels the strained film's.", "hse06_gap_eV": 5.37, "r2scan_rvv10_gap_without_spin_orbit_coupling_eV": 4.29, "spin_orbit_coupling_included": true, "bare_ionisation_energy_eV": 8.22, "bare_electron_affinity_eV": 2.86}, "fit": "3 cells of HfZrO₄(001) on 2 of TlAgTe(100), with [100] along [010], in 76.4 Å² and 216 atoms; the film is strained by +0.5% and −4.7% in the plane and +1.4% along its normal", "values": {"valence_offset_eV": -3.09, "conduction_offset_eV": 1.4, "work_of_separation_J_per_m2": 0.38, "shortest_distance_across_A": 2.62, "interface_dipole_eV": 0.63, "alignment": "straddling (type I), with the lower conduction edge in TlAgTe and the higher valence edge in TlAgTe"}, "standard_errors": {}, "definitions": {"valence_offset_eV": "The film's valence edge less the substrate's.", "conduction_offset_eV": "The film's conduction edge less the substrate's.", "work_of_separation_J_per_m2": "The energy to part the interface into two relaxed slabs, with the film still strained.", "shortest_distance_across_A": "The shortest distance between an atom of the substrate and one of the film.", "interface_dipole_eV": "How far joining raises the film's levels against the substrate's, from where a common vacuum level puts them."}, "search": ["the learned potential PET-MAD, with D3's dispersion, relaxed 64 placings of 4 pairs of endings, and has a work of separation of 0.40 J/m² for this one", "TlAgTe ends, before relaxing and in one cell of its face, in Tl, AgTe at 1.4 Å, AgTe at 2.7 Å (the cut goes through a plane of Tl₂, and leaves it partly filled, with Tl)", "HfZrO₄ ends, before relaxing and in one cell of its face, in O, ZrO at 0.8 Å, HfO at 1.6 Å, O₂ at 2.5 Å (the cut goes through a plane of O₂, and leaves it partly filled, with O)", "HfZrO₄'s indices are on its ordered cell's axes, and its (001) is the (001) face of its parent baddeleyite"], "other_endings": ["in the same DFT with TlAgTe ending in Tl, AgTe at 1.6 Å, AgTe at 3.0 Å (the cut goes through a plane of Tl₂, and leaves it partly filled, with Tl), which ranks 0.04 J/m² behind: valence offset −3.45 eV, conduction offset +1.04 eV, dipole +0.65 eV and work of separation 0.32 J/m², with a bare ionisation energy of 4.13 eV for TlAgTe and O–Tl nearest across (its joined cell's furthest atom, of Tl, moved 0.97 Å)", "in the same DFT with HfZrO₄ ending in O, HfO at 0.8 Å, ZrO at 1.5 Å, O₂ at 2.5 Å (the cut goes through a plane of O₂, and leaves it partly filled, with O), which ranks 0.05 J/m² behind: valence offset −3.20 eV, conduction offset +1.29 eV, dipole +0.62 eV and work of separation 0.37 J/m², with a bare ionisation energy of 8.33 eV for HfZrO₄ and O–Tl nearest across (its joined cell's furthest atom, of Tl, moved 0.78 Å)"], "bonding": "shortest distance across 2.62 Å (O–Tl, the film's atom first); contacts within 1.17 times their covalent radii and 0.7 Å of both atoms' shortest: Zr–Tl 1.3 per nm² at 3.14 Å, Zr–Te 1.3 per nm² at 3.26 Å", "structure": {"cell_A": [[4.876, 0.0, 0.0], [0.0, 15.661, 0.0], [0.0, 0.0, 61.44]], "symbols": "Tl Ag Te Te Ag Tl Tl Ag Te Te Ag Tl Tl Ag Te Te Ag Tl Tl Ag Te Te Ag Tl Tl Ag Te Te Ag Tl Tl Ag Te Te Ag Tl Tl Ag Te Te Ag Tl Tl Ag Te Te Ag Tl Tl Ag Te Te Ag Tl Tl Ag Te Te Ag Tl Tl Ag Te Te Ag Tl Tl Ag Te Te Ag Tl O O Zr Hf O O O O Hf Zr O O O O Zr Hf O O O O Hf Zr O O O O Zr Hf O O O O Hf Zr O O O O Zr Hf O O O O Hf Zr O O O O Zr Hf O O O O Hf Zr O O O O Zr Hf O O O O Hf Zr O O O O Zr Hf O O O O Hf Zr O O O O Zr Hf O O O O Hf Zr O O O O Zr Hf O O O O Hf Zr O O O O Zr Hf O O O O Hf Zr O O O O Zr Hf O O O O Hf Zr O O O O Zr Hf O O O O Hf Zr O O", "substrate_atoms": 72, "positions_from_the_learned_potential_A": [[3.66, 6.42, 6.81], [1.22, 4.34, 8.29], [3.66, 3.12, 7.79], [1.22, 7.06, 9.09], [3.66, 0.8, 9.34], [1.23, 2.49, 10.68], [3.66, 5.24, 10.82], [1.22, 7.19, 12.15], [3.66, 0.82, 12.33], [1.22, 4.73, 13.47], [3.66, 3.28, 13.66], [1.22, 1.37, 14.97], [3.66, 6.46, 15.19], [1.22, 4.55, 16.51], [3.66, 3.1, 16.7], [1.22, 7.01, 17.83], [3.66, 0.64, 18.02], [1.22, 2.55, 19.34], [3.66, 5.28, 19.55], [1.22, 7.19, 20.87], [3.66, 0.82, 21.06], [1.22, 4.73, 22.19], [3.66, 3.28, 22.38], [1.22, 1.37, 23.7], [3.66, 6.46, 23.92], [1.22, 4.55, 25.23], [3.66, 3.1, 25.42], [1.22, 7.01, 26.56], [3.66, 0.64, 26.75], [1.2, 2.37, 28.12], [3.82, 5.31, 28.11], [1.77, 7.39, 29.28], [3.51, 0.96, 30.11], [1.33, 5.24, 31.04], [3.71, 3.8, 30.65], [1.06, 2.45, 32.23], [3.66, 14.25, 6.81], [1.22, 12.17, 8.29], [3.66, 10.96, 7.79], [1.22, 14.89, 9.09], [3.66, 8.63, 9.34], [1.23, 10.32, 10.68], [3.66, 13.07, 10.82], [1.22, 15.02, 12.15], [3.66, 8.65, 12.33], [1.22, 12.56, 13.47], [3.66, 11.11, 13.66], [1.22, 9.2, 14.97], [3.66, 14.29, 15.19], [1.22, 12.38, 16.51], [3.66, 10.93, 16.7], [1.22, 14.84, 17.83], [3.66, 8.47, 18.02], [1.22, 10.38, 19.34], [3.66, 13.11, 19.55], [1.22, 15.02, 20.87], [3.66, 8.65, 21.06], [1.22, 12.56, 22.19], [3.66, 11.11, 22.38], [1.22, 9.2, 23.7], [3.66, 14.29, 23.92], [1.22, 12.38, 25.23], [3.66, 10.93, 25.42], [1.22, 14.84, 26.56], [3.66, 8.47, 26.75], [1.43, 10.89, 28.21], [3.71, 13.62, 28.76], [1.02, 15.18, 31.0], [4.12, 8.93, 29.62], [1.03, 12.47, 31.69], [3.44, 11.35, 30.94], [1.67, 8.77, 32.05], [2.8, 7.72, 54.63], [0.06, 10.39, 54.25], [1.63, 6.39, 53.7], [3.86, 8.93, 53.41], [0.49, 7.74, 52.91], [2.33, 10.05, 52.49], [2.8, 7.37, 52.03], [4.57, 9.62, 51.41], [1.38, 8.53, 51.06], [3.49, 11.15, 50.68], [0.27, 7.02, 50.33], [1.96, 10.02, 49.69], [2.51, 7.55, 49.41], [4.17, 10.57, 48.66], [1.01, 6.39, 48.41], [3.08, 8.99, 47.99], [4.79, 7.95, 47.73], [1.57, 10.12, 46.99], [2.13, 7.41, 46.77], [3.78, 9.58, 46.02], [0.61, 8.54, 45.76], [2.68, 11.15, 45.35], [4.4, 6.97, 45.1], [1.15, 10.01, 44.34], [1.72, 7.54, 44.12], [3.35, 10.58, 43.36], [0.19, 6.4, 43.11], [2.26, 9.0, 42.7], [3.97, 7.97, 42.43], [0.74, 10.13, 41.69], [1.31, 7.42, 41.48], [2.96, 9.59, 40.73], [4.67, 8.55, 40.47], [1.86, 11.16, 40.05], [3.58, 6.98, 39.8], [0.36, 10.0, 39.03], [0.91, 7.54, 38.75], [2.58, 10.55, 38.08], [4.26, 6.41, 37.78], [1.47, 9.03, 37.38], [3.18, 7.96, 37.06], [0.03, 10.19, 36.39], [0.54, 7.46, 35.95], [2.3, 9.77, 35.47], [3.86, 8.62, 35.1], [1.22, 11.21, 34.67], [2.81, 7.14, 34.2], [0.03, 9.73, 33.8], [2.8, 2.5, 54.63], [0.06, 5.17, 54.25], [1.63, 1.17, 53.7], [3.86, 3.71, 53.41], [0.49, 2.52, 52.91], [2.33, 4.83, 52.49], [2.8, 2.15, 52.03], [4.57, 4.4, 51.41], [1.38, 3.31, 51.06], [3.49, 5.93, 50.68], [0.27, 1.8, 50.33], [1.96, 4.8, 49.69], [2.51, 2.33, 49.41], [4.17, 5.35, 48.66], [1.01, 1.17, 48.41], [3.08, 3.77, 47.99], [4.79, 2.73, 47.73], [1.57, 4.9, 46.99], [2.13, 2.19, 46.77], [3.78, 4.36, 46.02], [0.61, 3.32, 45.76], [2.68, 5.93, 45.35], [4.4, 1.75, 45.1], [1.15, 4.79, 44.34], [1.72, 2.32, 44.12], [3.35, 5.36, 43.36], [0.19, 1.18, 43.11], [2.26, 3.78, 42.7], [3.97, 2.75, 42.43], [0.74, 4.91, 41.69], [1.31, 2.2, 41.48], [2.96, 4.37, 40.73], [4.67, 3.33, 40.47], [1.86, 5.94, 40.05], [3.58, 1.76, 39.8], [0.36, 4.79, 39.04], [0.91, 2.31, 38.79], [2.59, 5.33, 38.11], [4.27, 1.17, 37.81], [1.48, 3.8, 37.43], [3.2, 2.74, 37.12], [0.05, 4.96, 36.43], [0.57, 2.27, 36.03], [2.34, 4.57, 35.53], [3.88, 3.37, 35.16], [1.21, 5.91, 34.71], [2.89, 1.89, 34.29], [0.0, 4.52, 33.86], [2.8, 12.94, 54.63], [0.06, 15.61, 54.25], [1.63, 11.61, 53.7], [3.86, 14.15, 53.41], [0.49, 12.96, 52.91], [2.33, 15.27, 52.49], [2.8, 12.59, 52.03], [4.57, 14.84, 51.41], [1.38, 13.75, 51.06], [3.49, 0.71, 50.68], [0.27, 12.24, 50.33], [1.96, 15.24, 49.69], [2.51, 12.77, 49.41], [4.17, 0.13, 48.66], [1.01, 11.61, 48.41], [3.08, 14.21, 47.99], [4.79, 13.17, 47.73], [1.57, 15.34, 46.99], [2.13, 12.63, 46.77], [3.78, 14.8, 46.02], [0.61, 13.76, 45.76], [2.68, 0.71, 45.35], [4.4, 12.19, 45.1], [1.15, 15.23, 44.34], [1.72, 12.76, 44.12], [3.35, 0.14, 43.36], [0.19, 11.62, 43.11], [2.26, 14.22, 42.7], [3.97, 13.19, 42.43], [0.74, 15.35, 41.69], [1.31, 12.64, 41.48], [2.96, 14.81, 40.73], [4.67, 13.77, 40.47], [1.86, 0.72, 40.05], [3.58, 12.2, 39.8], [0.37, 15.22, 39.04], [0.92, 12.74, 38.77], [2.58, 0.12, 38.1], [4.27, 11.61, 37.78], [1.52, 14.22, 37.42], [3.26, 13.22, 37.11], [0.08, 15.4, 36.44], [0.62, 12.71, 35.99], [2.37, 14.96, 35.51], [3.94, 13.83, 35.1], [1.23, 0.69, 34.8], [2.99, 12.25, 34.38], [0.05, 15.08, 33.83]], "relaxed_positions_A": [[3.66, 6.42, 6.81], [1.22, 4.34, 8.29], [3.66, 3.12, 7.79], [1.22, 7.06, 9.09], [3.66, 0.8, 9.34], [1.23, 2.49, 10.68], [3.66, 5.24, 10.82], [1.22, 7.19, 12.15], [3.66, 0.82, 12.33], [1.22, 4.73, 13.47], [3.66, 3.28, 13.66], [1.22, 1.37, 14.97], [3.66, 6.46, 15.19], [1.22, 4.55, 16.51], [3.66, 3.1, 16.7], [1.22, 7.01, 17.83], [3.66, 0.64, 18.02], [1.22, 2.55, 19.34], [3.66, 5.28, 19.55], [1.22, 7.19, 20.87], [3.66, 0.82, 21.06], [1.22, 4.73, 22.19], [3.66, 3.28, 22.38], [1.22, 1.37, 23.7], [3.66, 6.46, 23.92], [1.22, 4.55, 25.23], [3.66, 3.1, 25.42], [1.22, 7.01, 26.56], [3.66, 0.64, 26.75], [1.22, 2.4, 28.06], [3.8, 5.3, 28.1], [1.71, 7.4, 29.27], [3.53, 0.95, 30.11], [1.35, 5.24, 31.04], [3.72, 3.81, 30.68], [1.07, 2.42, 32.17], [3.66, 14.25, 6.81], [1.22, 12.17, 8.29], [3.66, 10.96, 7.79], [1.22, 14.89, 9.09], [3.66, 8.63, 9.34], [1.23, 10.32, 10.68], [3.66, 13.07, 10.82], [1.22, 15.02, 12.15], [3.66, 8.65, 12.33], [1.22, 12.56, 13.47], [3.66, 11.11, 13.66], [1.22, 9.2, 14.97], [3.66, 14.29, 15.19], [1.22, 12.38, 16.51], [3.66, 10.93, 16.7], [1.22, 14.84, 17.83], [3.66, 8.47, 18.02], [1.22, 10.38, 19.34], [3.66, 13.11, 19.55], [1.22, 15.02, 20.87], [3.66, 8.65, 21.06], [1.22, 12.56, 22.19], [3.66, 11.11, 22.38], [1.22, 9.2, 23.7], [3.66, 14.29, 23.92], [1.22, 12.38, 25.23], [3.66, 10.93, 25.42], [1.22, 14.84, 26.56], [3.66, 8.47, 26.75], [1.4, 10.87, 28.24], [3.72, 13.59, 28.73], [1.08, 15.16, 30.92], [4.08, 8.91, 29.64], [1.05, 12.47, 31.66], [3.46, 11.32, 30.97], [1.68, 8.75, 32.03], [2.79, 7.73, 54.61], [0.05, 10.4, 54.23], [1.63, 6.4, 53.68], [3.85, 8.94, 53.39], [0.48, 7.75, 52.89], [2.32, 10.06, 52.47], [2.8, 7.38, 52.01], [4.57, 9.63, 51.39], [1.37, 8.54, 51.04], [3.48, 11.16, 50.66], [0.26, 7.03, 50.31], [1.96, 10.03, 49.67], [2.5, 7.56, 49.39], [4.16, 10.58, 48.64], [1.01, 6.4, 48.39], [3.07, 9.0, 47.97], [4.78, 7.96, 47.71], [1.56, 10.13, 46.97], [2.12, 7.42, 46.75], [3.77, 9.59, 46.0], [0.61, 8.55, 45.75], [2.68, 11.16, 45.33], [4.4, 6.98, 45.08], [1.14, 10.02, 44.32], [1.72, 7.55, 44.1], [3.34, 10.59, 43.34], [0.18, 6.41, 43.09], [2.25, 9.01, 42.68], [3.96, 7.98, 42.41], [0.74, 10.14, 41.67], [1.3, 7.43, 41.46], [2.95, 9.6, 40.71], [4.66, 8.57, 40.45], [1.85, 11.17, 40.03], [3.57, 6.99, 39.78], [0.35, 10.02, 39.02], [0.91, 7.55, 38.75], [2.57, 10.57, 38.06], [4.26, 6.42, 37.76], [1.47, 9.04, 37.36], [3.18, 7.99, 37.08], [0.02, 10.2, 36.38], [0.54, 7.47, 35.96], [2.28, 9.76, 35.45], [3.85, 8.61, 35.09], [1.2, 11.21, 34.66], [2.83, 7.11, 34.24], [0.01, 9.73, 33.8], [2.79, 2.51, 54.61], [0.05, 5.18, 54.23], [1.63, 1.18, 53.68], [3.85, 3.72, 53.39], [0.48, 2.53, 52.89], [2.32, 4.84, 52.47], [2.8, 2.16, 52.01], [4.57, 4.41, 51.39], [1.37, 3.32, 51.04], [3.48, 5.94, 50.66], [0.26, 1.81, 50.31], [1.96, 4.81, 49.67], [2.5, 2.34, 49.39], [4.16, 5.36, 48.64], [1.01, 1.18, 48.39], [3.07, 3.78, 47.97], [4.78, 2.74, 47.71], [1.56, 4.91, 46.97], [2.12, 2.2, 46.75], [3.77, 4.37, 46.0], [0.61, 3.33, 45.75], [2.68, 5.94, 45.33], [4.4, 1.76, 45.08], [1.14, 4.8, 44.32], [1.72, 2.33, 44.1], [3.34, 5.37, 43.34], [0.18, 1.19, 43.09], [2.25, 3.79, 42.68], [3.96, 2.76, 42.41], [0.74, 4.92, 41.67], [1.3, 2.21, 41.46], [2.95, 4.38, 40.71], [4.66, 3.35, 40.45], [1.85, 5.95, 40.03], [3.57, 1.77, 39.78], [0.35, 4.8, 39.03], [0.91, 2.33, 38.78], [2.58, 5.35, 38.09], [4.27, 1.19, 37.79], [1.47, 3.82, 37.41], [3.19, 2.77, 37.13], [0.04, 4.97, 36.42], [0.56, 2.27, 36.04], [2.33, 4.57, 35.51], [3.87, 3.37, 35.15], [1.19, 5.9, 34.69], [2.88, 1.87, 34.31], [-0.0, 4.5, 33.85], [2.79, 12.95, 54.61], [0.05, 15.62, 54.23], [1.63, 11.62, 53.68], [3.85, 14.16, 53.39], [0.48, 12.97, 52.89], [2.32, 15.28, 52.47], [2.8, 12.6, 52.01], [4.57, 14.85, 51.39], [1.37, 13.76, 51.04], [3.48, 0.72, 50.66], [0.26, 12.26, 50.31], [1.96, 15.26, 49.67], [2.5, 12.78, 49.39], [4.16, 0.14, 48.64], [1.01, 11.62, 48.39], [3.07, 14.22, 47.97], [4.78, 13.18, 47.71], [1.56, 15.35, 46.97], [2.12, 12.64, 46.75], [3.77, 14.81, 46.0], [0.61, 13.77, 45.75], [2.68, 0.72, 45.33], [4.4, 12.2, 45.08], [1.14, 15.24, 44.32], [1.72, 12.77, 44.1], [3.34, 0.15, 43.34], [0.18, 11.63, 43.09], [2.25, 14.23, 42.68], [3.96, 13.2, 42.41], [0.74, 15.36, 41.67], [1.3, 12.65, 41.46], [2.95, 14.82, 40.71], [4.66, 13.79, 40.45], [1.85, 0.73, 40.03], [3.57, 12.21, 39.78], [0.35, 15.23, 39.03], [0.92, 12.76, 38.77], [2.57, 0.14, 38.08], [4.26, 11.63, 37.76], [1.51, 14.23, 37.4], [3.26, 13.24, 37.12], [0.06, 15.4, 36.42], [0.61, 12.73, 35.98], [2.35, 14.96, 35.5], [3.93, 13.83, 35.08], [1.2, 0.69, 34.79], [2.99, 12.24, 34.4], [0.03, 15.07, 33.82]], "largest_force_eV_per_A": 0.068}, "notes_on_the_results": {"warnings": ["TlAgTe's bare levels, and so the dipole, are those of its partly filled plane, and may be far from a real surface's. So may the line-up, where the crystals hardly bond.", "In the slab of HfZrO₄, the elements' potentials have shifted from the bulk's by amounts that differ by 0.26 eV, and their mean places its edges.", "HfZrO₄'s bare levels, and so the dipole, are those of its partly filled plane, and may be far from a real surface's. So may the line-up, where the crystals hardly bond.", "The joined cell has rearranged, moving an atom of Ag in TlAgTe by 1.3 Å, and another search could end elsewhere."]}, "run_times": ["structure search with the learned potential PET-MAD and D3 (216 atoms): 689 s on 16 vCPUs (AMD EPYC).", "r²SCAN+rVV10 potentials and edges of a bulk crystal in our DFT code, 2 runs (12 atoms): 6 to 13 s each on 16 vCPUs (AMD EPYC).", "HSE06 band edges of a bulk crystal in our DFT code, 2 runs (12 atoms): 9 to 20 s each on 16 vCPUs (AMD EPYC).", "r²SCAN+rVV10 relaxation of a slab in our DFT code, 7 runs (72 to 216 atoms): 117 to 3,414 s each on 16 vCPUs (AMD EPYC, Intel Xeon).", "r²SCAN+rVV10 single point of a slab in our DFT code, 7 runs (72 to 216 atoms): 56 to 908 s each on 16 vCPUs (AMD EPYC, Intel Xeon)."]}